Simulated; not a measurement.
{"title": "Ordered monolayers of R–SH (R = dodecyl) on bare monoclinic HfO₂(-111)", "method": "Plane-wave PAW DFT in VASP 6.6.1, at 0 K with no vibrations. rev-vdW-DF2 relaxed the structures, and r²SCAN+rVV10, optB88-vdW and BEEF-vdW are single points on those. The three vdW-DFs use VASP's recommended PAW datasets at 500 eV, and r²SCAN+rVV10 harder ones at 600 eV. The single points have real-space projectors, a dipole correction and on a metal a finer mesh of k-points than the relaxations. Smearing is Gaussian, of 0.15 eV on a metal and otherwise 0.03, and energies are extrapolated to none. At each density, rigid molecules with extended chains were packed from random starts, the learned potential PET-MAD-S with D3 relaxed and varied the best of those, and DFT relaxed the lowest few. The free molecule is the lowest of up to four conformers, with its chain extended. A second search on the potential began from the lowest arrangements of the heads and their protons that it had found with ethyl tails.", "known_errors": "This kind of calculation missed our marks against measured monolayers, each of which was compared at its measured density, or else at the one with the lowest energy per molecule. For 33 layers the change of work function was off by 0.5 to 0.6 eV (69 to 87%, by the functional), mostly too negative, which is about as poor as guessing one value. Only 8 of those were measured from a clean face, and there rev-vdW-DF2 was off by 0.4 eV (56%). The tilts of 22 were off by 23° (109%), mostly too large. The thicknesses of 13 were off by 18%, and the densities of 18 by 19%, both mostly too small. The energies are unchecked. A second, harder search of 55 random layers found a packing over 0.1 eV lower for 3 of them, by up to 0.3 eV (16%). It moved their changes of work function, which depend strongly on the packing, by about 0.14 eV (12%) on average, and by up to 1.6 eV. Finer k-points moved 16 layers' energies by at most 0.02 eV (0.3% on average). The layer is a perfect crystal with at most three molecules in its cell, on a flat face. So small a cell can space the heads unevenly, which overstates a layer's crowding. A real layer has disordered chains, domains and pinholes, and may rebuild the face, as thiolates do on Cu, Ag and Au by binding adatoms. The search started from the stated form of the head, with acidic protons free to move, so another form may be lower. No barrier to forming the layer, or to its falling apart, was calculated. The energies leave out the entropy that a gas loses on binding, and any solvent, so they don't by themselves say which density forms. ", "face": {"name": "bare monoclinic HfO₂(-111)", "made": "The slab was cut from the bulk crystal, with 3 trilayers, of which the lowest is held. Its back is bare and relaxed. It keeps the lattice constants of r²SCAN+rVV10, and was relaxed again in each layer's own cell."}, "molecule": {"formula": "C₁₂H₂₆S", "smiles": "SCCCCCCCCCCCC", "R": "dodecyl"}, "equation": "R–SH → RS* + H*", "notation": "* marks what is on the face, and a negative energy is downhill from the clean face and the gas. The H* is on one of the face's anions. A tilt is from the face's normal, and the thickness runs from the clean face's highest atom to each molecule's highest, both other than H, and is averaged over the cell's molecules. The change of work function is that of the vacuum level over the face, against that under the slab. It leaves out band bending.", "layers": [{"molecules_per_nm²": 4.58, "area_per_molecule_Å²": 21.8, "molecules_in_the_cell": 2, "k_points": "3×3", "energy_of_the_equation_per_molecule_eV": {"rev-vdW-DF2": -2.07, "r²SCAN+rVV10": -2.25, "optB88-vdW": -2.53, "BEEF-vdW": -1.28}, "energy_per_area_in_rev-vdW-DF2_eV_per_nm²": -9.5, "change_of_work_function_eV": {"rev-vdW-DF2": -0.71, "r²SCAN+rVV10": -0.67, "optB88-vdW": -0.71, "BEEF-vdW": -0.65}, "tilt_of_each_tail_degrees": [41, 41], "thickness_Å": 13.2, "gauche_bonds_within_the_cell's_tails": 0, "each_molecule's_bonds_to_the_face_Å": ["S–Hf 2.58", "S–Hf 2.94"], "packings_relaxed_with_the_potential": 476, "DFT's_other_packings_above_it_eV_per_molecule": [0.07, 0.21], "notes_on_the_results": {"doubts": ["Protons moved as it relaxed. In each cell the molecules have given 1 to the face, where by the equation they give 2. The values are of the relaxed structure."]}}, {"molecules_per_nm²": 2.29, "area_per_molecule_Å²": 43.7, "molecules_in_the_cell": 1, "k_points": "3×3", "energy_of_the_equation_per_molecule_eV": {"rev-vdW-DF2": -2.48, "r²SCAN+rVV10": -2.74, "optB88-vdW": -2.89, "BEEF-vdW": -1.87}, "energy_per_area_in_rev-vdW-DF2_eV_per_nm²": -5.7, "change_of_work_function_eV": {"rev-vdW-DF2": -0.84, "r²SCAN+rVV10": -0.81, "optB88-vdW": -0.83, "BEEF-vdW": -0.77}, "tilt_of_each_tail_degrees": [67], "thickness_Å": 7.4, "gauche_bonds_within_the_cell's_tails": 0, "each_molecule's_bonds_to_the_face_Å": ["S–Hf 2.62, S–Hf 2.85"], "packings_relaxed_with_the_potential": 220, "DFT's_other_packings_above_it_eV_per_molecule": [0.1]}], "between_the_densities": {"molecules_per_nm²_with_the_lowest_energy_per_molecule": {"rev-vdW-DF2": 2.29, "r²SCAN+rVV10": 2.29, "optB88-vdW": 2.29, "BEEF-vdW": 2.29}, "one_density_is_within_0.05_eV_of_the_lowest_in_every_method": true, "energy_of_each_added_molecule_eV": {"from 2.29 to 4.58 per nm²": {"rev-vdW-DF2": -1.6, "r²SCAN+rVV10": -1.8, "optB88-vdW": -2.2, "BEEF-vdW": -0.7}}, "note": "An added molecule's energy is a small difference between two layers, which magnifies their errors several times."}, "structure_of_one_layer": {"molecules_per_nm²": 4.58, "cell_Å": [[6.265, 3.678, 0.0], [-5.605, 3.678, 0.0], [0.0, 0.0, 48.0]], "atoms_Å": ["O -3.95 3.17 1.00 held", "O 4.99 4.09 1.45 held", "O -1.22 4.18 1.55 held", "Hf -2.43 2.31 1.90 held", "O 2.56 4.31 1.95 held", "Hf 3.79 2.56 2.16 held", "Hf 0.65 3.77 2.45 held", "O 1.77 1.99 2.14 held", "Hf -5.03 3.99 2.42 held", "O 0.22 5.78 2.94 held", "O -0.57 2.21 3.15 held", "O -3.36 3.06 3.49 held", "O 3.72 2.88 4.13", "O 1.03 3.84 4.50", "O 0.23 0.27 4.73", "Hf -0.11 5.70 5.04", "O -1.38 4.10 5.26", "Hf -0.28 2.25 5.30", "Hf -3.34 3.49 5.49", "O -2.23 1.68 5.54", "Hf 2.76 3.79 5.74", "O 1.79 1.81 6.07", "O 1.62 5.60 6.26", "O 4.52 2.94 6.60", "O -0.26 2.61 7.35", "O -3.02 3.54 7.67", "O 2.42 3.67 7.83", "Hf 1.47 1.70 8.22", "O -5.35 3.76 8.66", "Hf 2.03 5.62 8.48", "Hf 4.50 3.21 8.56", "O 0.03 5.07 8.64", "Hf -1.27 3.50 8.92", "O -2.21 1.53 9.11", "O -2.36 5.38 9.28", "O 0.45 2.60 9.87", "S 1.91 5.21 11.03", "C 0.49 6.23 11.55", "C 0.39 6.34 13.06", "C -0.47 7.53 13.46", "C -0.56 7.72 14.97", "C -1.35 8.97 15.35", "C -1.45 9.16 16.86", "C -2.22 10.42 17.25", "C -2.33 10.61 18.76", "C -3.09 11.87 19.15", "C -3.20 12.07 20.66", "C -3.97 13.33 21.05", "C -4.08 13.54 22.55", "H -0.44 5.80 11.13", "H 0.62 7.24 11.12", "H 1.40 6.46 13.49", "H -0.00 5.40 13.48", "H -0.04 8.45 13.01", "H -1.49 7.44 13.03", "H -1.02 6.83 15.44", "H 0.46 7.79 15.39", "H -0.88 9.85 14.89", "H -2.36 8.91 14.91", "H -0.43 9.21 17.29", "H -1.93 8.28 17.32", "H -3.24 10.38 16.80", "H -1.73 11.31 16.79", "H -2.82 9.72 19.20", "H -1.31 10.64 19.19", "H -4.11 11.84 18.71", "H -2.60 12.75 18.70", "H -2.19 12.10 21.10", "H -3.70 11.18 21.11", "H -4.98 13.30 20.60", "H -3.47 14.21 20.59", "H -3.08 13.61 23.02", "H -4.60 12.69 23.03", "H -4.63 14.46 22.81", "S -1.74 3.66 11.81", "C -2.94 4.97 12.32", "C -3.08 5.12 13.84", "C -3.95 6.33 14.24", "C -4.06 6.51 15.77", "C -4.85 7.76 16.19", "C -4.96 7.94 17.71", "C -5.72 9.20 18.14", "C -5.83 9.39 19.66", "C -6.59 10.65 20.06", "C -6.72 10.88 21.57", "C -7.48 12.15 21.93", "C -7.62 12.39 23.43", "H -3.91 4.74 11.84", "H -2.58 5.90 11.86", "H -2.08 5.23 14.28", "H -3.51 4.20 14.27", "H -3.53 7.25 13.79", "H -4.96 6.23 13.81", "H -4.52 5.62 16.21", "H -3.04 6.57 16.20", "H -4.38 8.66 15.75", "H -5.87 7.71 15.76", "H -3.94 7.97 18.15", "H -5.44 7.05 18.16", "H -6.74 9.16 17.71", "H -5.24 10.09 17.70", "H -6.32 8.50 20.11", "H -4.82 9.42 20.10", "H -7.61 10.62 19.61", "H -6.10 11.53 19.60", "H -5.71 10.91 22.02", "H -7.21 10.00 22.03", "H -8.49 12.11 21.47", "H -6.98 13.02 21.46", "H -6.63 12.49 23.91", "H -8.15 11.57 23.93", "H -8.18 13.32 23.64", "H 0.96 3.26 10.42", "H -2.69 2.64 11.70"]}, "run_times": ["rev-vdW-DF2 relaxation of a molecule in VASP, with the learned potential PET-MAD-S choosing the steps, 2 runs (39 atoms): 254 to 431 s each on 32 vCPUs (AMD EPYC).", "single points of a molecule in VASP, in rev-vdW-DF2, optB88-vdW, BEEF-vdW (39 atoms): 370 s on 32 vCPUs (AMD EPYC).", "single points of a molecule in VASP, in r²SCAN+rVV10 (39 atoms): 375 s on 32 vCPUs (AMD EPYC).", "search over packings with the learned potential PET-MAD-S and D3, 6 runs (54 to 114 atoms): 282 to 1,234 s each on 32 vCPUs (AMD EPYC, Intel Xeon).", "rev-vdW-DF2 relaxation in VASP, with the learned potential PET-MAD-S choosing the steps, 5 runs (75 to 114 atoms): 555 to 11,549 s each on 32 vCPUs (AMD EPYC).", "rev-vdW-DF2 relaxation in VASP, with the learned potential PET-MAD-S choosing the steps, 3 runs (36 atoms): 723 to 1,447 s each on 16 vCPUs (AMD EPYC).", "single points in VASP, in rev-vdW-DF2, optB88-vdW, BEEF-vdW, 2 runs (75 to 114 atoms): 460 to 718 s each on 32 vCPUs (AMD EPYC).", "single points in VASP, in r²SCAN+rVV10, 3 runs (36 to 114 atoms): 629 to 1,380 s each on 32 vCPUs (AMD EPYC).", "single points in VASP, in rev-vdW-DF2, with spin, 2 runs (75 to 114 atoms): 803 to 910 s each on 32 vCPUs (AMD EPYC).", "single points in VASP, in rev-vdW-DF2, optB88-vdW, BEEF-vdW (36 atoms): 883 s on 16 vCPUs (Intel Xeon).", "search over packings with the learned potential PET-MAD-S and D3, 6 runs (45 to 75 atoms): 170 to 567 s each on 16 vCPUs (AMD EPYC)."]}